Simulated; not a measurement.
{"formula": "YNi4Ga", "space_group": "Cmmm", "property": "Bader charges", "method": {"name": "r²SCAN, with Bader's analysis of the density", "program": "our DFT code", "known_error": "In our tests on over 100 crystals, our DFT code's and VASP's mean charges of an element differed by 0.01 e in the median, and by about 0.3 e at most, in perchlorates, where our DFT code's match a calculation with all the electrons."}, "notes": ["A Bader charge is not an oxidation state: in a salt it's usually smaller, and in an alloy it also counts how the atoms share the space.", "Our own script averages the atoms' charges, and gives any maximum of the density on a bond between two like atoms of a non-metal or metalloid to those atoms.", "Electrons between the atoms, as in an electride, count as an atom's unless the density has a maximum there."], "structure": {"cell": {"a": 4.954, "b": 8.396, "c": 3.975}, "sites": [["Y", "2a", 0, 0, 0], ["Ni", "4f", 0.25, 0.25, 0.5], ["Ni", "4i", 0, 0.3304, 0], ["Ga", "2c", 0.5, 0, 0.5]], "relaxed_in": "r²SCAN", "starting_structure": "a guess, made by putting other elements into another crystal's structure, and relaxing or resizing it with learned potentials"}, "values": {"mean_charges_e": {"Y": 1.71, "Ni": -0.44, "Ga": 0.03}, "mean_basin_volumes_Å3": {"Y": 14.4, "Ni": 13.6, "Ga": 14.0}}, "ground_state": {"method": "r²SCAN", "program": "our DFT code", "energy_above_hull_meV_per_atom": 0, "magnetic_order": "none"}, "run_times": {"this_property": ["Our DFT code, r²SCAN single point with Bader charges (6 atoms, 1,100 k-points): 26 s on 4 vCPUs (AMD EPYC)."]}}